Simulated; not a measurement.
{"formula": "Sc3Se4", "space_group": "C2/m", "property": "orbital make-up of the electronic states", "method": {"name": "r²SCAN, with Löwdin's projections of the states", "program": "our DFT code", "known_error": "In our tests on 61 crystals, our DFT code and VASP agreed within 0.05 eV on a centre and 1 point on a share nine times in ten, but another choice of orbitals often changes a share by 10 to 60% of itself, and typically moves a centre by 0.1 eV, or by 0.3 for an early metal's d and 0.7 for a metal's p."}, "notes": ["Our DFT code projects the states on free atoms' orbitals, made orthogonal by Löwdin's method, and our own script averages over energy, so counts and shares are approximate.", "A shell's centre is the mean energy of the middle 80% of its filled states, over all its element's atoms, and its marks are the means around their 10% and 90% points. Its count includes its share of the bonds, so a formally empty shell has one too.", "Energies are from the Fermi level, and states are counted down to −17 eV. A shell may have gaps between its marks, so its centre is a mean and needn't be a level. Weight in a distant band can pull a mark far out, and the centre too.", "Densities of states are of both spins, and are converged to about 5%, except beside narrow peaks and in dips. Those at the Fermi level are averaged over about 0.1 eV, so beside a steep edge they take in its tail.", "The rest of the states lies in shells that aren't named, such as most elements' outer s, or in no orbital, as between the atoms. Most metals' empty p shells aren't projected on, so their neighbours' counts and shares take in part of that weight.", "The d shell of Sc is wide enough to take in part of the neighbours' states, so its weight in the filled states and at the Fermi level can be too high.", "These states are calculated without spin–orbit coupling, which would split Se 4p."], "structure": {"cell": {"a": 12.784, "b": 3.842, "c": 6.662, "beta": 101.11}, "sites": [["Sc", "2a", 0, 0, 0], ["Sc", "4i", 0.2483, 0, 0.7438], ["Se", "4i", 0.1271, 0, 0.3695], ["Se", "4i", 0.3759, 0, 0.1259]], "relaxed_in": "r²SCAN", "starting_structure": "a guess, made by putting other elements into another crystal's structure, and relaxing or resizing it with learned potentials"}, "values": {"filled_shells": {"Sc 3d": {"electrons_per_atom": 1.8, "centre_eV": null, "lower_mark_eV": null, "upper_mark_eV": -0.4}, "Se 4p": {"electrons_per_atom": 4.7, "centre_eV": -4.12, "lower_mark_eV": -5.7, "upper_mark_eV": -2.7}}, "states_at_the_fermi_level_per_eV_per_atom": 0.34, "mean_states_per_eV_per_atom_in_ranges_from_the_fermi_level": {"−1.5 to 0 eV": 0.095, "−0.3 to 0 eV": 0.28, "0 to 0.3 eV": 0.39, "0 to 1.5 eV": 0.92}, "shares_at_the_fermi_level_percent": {"Sc 3d": 87, "Se 4p": 9, "the rest": 5}, "states_at_the_fermi_level_per_eV_per_atom_of_its_element": {"Sc 3d": 0.69, "Se 4p": 0.051}}, "ground_state": {"method": "r²SCAN", "program": "our DFT code", "energy_above_hull_meV_per_atom": 0, "magnetic_order": "none"}, "notes_on_the_results": {"notes": ["Part of Sc 3d lies far down, among the s bands, which pull its lower mark down to −9.4 eV, and can pull its centre too, which comes out at −3.75 eV, so neither is given as a value.", "Within 1.5 eV of the Fermi level the density of states, per eV and atom and averaged over about 0.1 eV, is highest (1.82) at the upper end of that range. Unaveraged, it is under 0.002, as in a gap or a very light band, from about −1.73 to −0.78 eV."]}, "run_times": {"this_property": ["Our DFT code, r²SCAN single point with density of states (7 atoms, 600 k-points, 3,240-point k-mesh for the density of states): 39 s on 16 vCPUs (AMD EPYC)."]}}